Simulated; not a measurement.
{"formula": "AlPSe4", "space_group": "P-42c", "property": "band gap", "method": {"name": "HSE06, without phonons or spin–orbit coupling, but for the values that name the coupling", "program": "dft", "known_error": "In our tests on 150 semiconductors to which it gave 1 to 4 eV, HSE06 missed the measured gap by 0.3 eV on average, and was up to about 1 eV too narrow in ionic ones."}, "values": {"band_gap_eV": 2.42, "gap_type": "indirect", "valence_top_at": "M", "conduction_bottom_at": "Γ", "least_direct_gap_eV": 2.66, "least_direct_gap_at": "Γ", "band_gap_with_spin_orbit_eV": 2.42}, "structure": {"cell": {"a": 6.046, "c": 9.042}, "sites": [["Al", "2a", 0, 0, 0.25], ["P", "2b", 0.5, 0, 0.25], ["Se", "8n", 0.2048, 0.271, 0.6134]], "relaxed_in": "r²SCAN+rVV10", "starting_structure": "a guess, made by putting other elements into another crystal's structure, and relaxing or resizing it with learned potentials"}, "ground_state": {"method": "r²SCAN+rVV10", "program": "dft", "energy_above_hull_meV_per_atom": 0, "band_gap_eV": 1.79, "magnetic_order": "none"}, "notes_on_the_results": {"notes": ["Spin–orbit coupling doesn't change the gap in r²SCAN on this structure, and so is taken not to change HSE06's."]}, "run_times": {"this_property": ["HSE06 single point with band energies (12 atoms, 32 k-points, bands at 2 k-points): 41 s on 16 vCPUs (AMD EPYC).", "r²SCAN single point, 2 runs (12 atoms): 11 s (36 k-points) and 18 s (108 k-points) on 4 vCPUs (AMD EPYC).", "r²SCAN single point with band energies, 2 runs (12 atoms, 36 k-points): 24 s (bands at 12 k-points) and 41 s (bands at 42 k-points) on 4 vCPUs (AMD EPYC).", "r²SCAN+SOC single point with band energies (12 atoms, 36 k-points, with a search for the band edges over many further k-points): 50 s on 16 vCPUs (AMD EPYC).", "Together these used 31 vCPU-minutes.", "Of these, the runs added for a study of the band edges with spin–orbit coupling (methods run: r²SCAN, r²SCAN+SOC) used 20 vCPU-minutes.", "A calculation may also rest on runs that weren't added for it."]}}